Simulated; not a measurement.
{"reaction": "BH(CH3)2 + BH3 → BH2CH3 + BH2CH3", "what": "Exchange of ligands in the gas: CH3 on B changes places with H on the B of BH3.", "about": "One reaction of two uncharged molecules in the gas. The first is a precursor for atomic layer or chemical vapour deposition, a fragment of one or the product of its earlier exchanges, and the other a co-reactant, etchant, by-product or radical that it may meet. Such reactions run where doses overlap, and are only analogues of those on a surface. The reaction was listed by rule, so the same pair may react faster in another way, and its molecules may never have been made. Each is taken as a monomer, though some, such as BH3 and many of Al's, dimerise. Formulas show which atoms are joined, and no multiple bonds.", "method": {"program": "PySCF 2.15.1, in Gaussian basis sets with density fitting. Elements beyond Kr have scalar-relativistic core potentials, and lighter ones no relativity.", "search": "The learned potential OrbMol-v2 searched each molecule's shapes, conformers and spins. It sought the path from random guesses with the bonds half made, and by drawing the free molecules together, and followed each saddle down on both sides. Isomers of one complex are taken to interconvert freely.", "structures": "The lowest few forms of each molecule and the lowest path's saddles were relaxed in ωB97X-D3(BJ), in def2-TZVP with def2-SVP on C and H. So were that path's intermediates, and the reactants' complex and the deepest one where the potential binds them by over 34 kJ/mol, in one whole spin. That functional also gave the harmonic vibrations (by finite differences), the dipoles, the Mayer bond orders and the Hirshfeld charges, whose free atoms are spherical, spin-restricted Hartree–Fock ones.", "energies": "Single points on those structures in def2-TZVPD, with no counterpoise correction. ωB97M-V is the main method, and each molecule has the spin that is lowest in it. Open shells are unrestricted, and so is a singlet saddle, pair's complex or molecule with a partly filled d shell, where ωB97X-D3(BJ) finds that lower. Those states were tested for stability only in that functional, from which the others start. The d⁰ molecules of Cr, Ru and Os were tested too, unless a doubt says otherwise, but are taken as open shells only where all four functionals prefer that by 8 kJ/mol or more, since exact exchange favours it. Other singlet molecules are restricted and untested. r²SCAN has no exact exchange, and usually puts barriers too low. Spin–orbit coupling is left out, but for the levels of free O, OH and halogen atoms, which are from separate first-order PBE0 runs in our DFT code.", "CCSD(T)": "On restricted Hartree–Fock orbitals with a frozen core, in def2-TZVPP, plus MP2's change on going to def2-QZVPP. It isn't extrapolated to a complete basis. Transition metals' outer s and p shells, and the d shells of Ga to Br and In to I, are correlated in these valence bases with no counterpoise correction, which overbinds their saddles and complexes (by up to 26 kJ/mol, or 39%, in a few tests in MP2).", "thermal_terms": "Ideal gases at 1 bar, of rigid rotors with unscaled harmonic vibrations, each in one conformer. The entropy of modes under about 100 cm⁻¹ is damped by Grimme's formula. All the methods share these terms.", "rates": "Transition-state theory from the free reactants over each saddle, with Eckart's tunnelling. That is in series with their meeting, as hard spheres 5 Å across, and with the products' parting, by detailed balance with such a meeting (or for a single product, with its falling apart at kT/h). They're forward rates, in the limit of high pressure, with any complex in a steady state. An error of 10 kJ/mol changes one eightfold at 300 °C. The shared entropies' error can be tenfold too, and isn't in the spread."}, "known_errors": ["Against measurements on small molecules, ωB97M-V missed three of our five marks. Its reaction enthalpies are off by 7 kJ/mol on average (8%) in 27 cases with no transition metal, which passed, and by 20 (24%) in 14 with one, which missed. Its 16 rates of abstraction are off threefold on average, which passed. Its 12 other rates are off twentyfold, and their changes between like cases by 106%, which missed. The worst are its only two of transition metals: Ti(NMe2)4 with NH3 is ten million times too slow, for no known reason, and Fe(CO)4 with H2, which changes spin, 20,000 times too fast. Its 20 activation energies are off by 7 kJ/mol (42%), which missed. In that order CCSD(T), which lacks that Ti case, is off by 6%, 16%, elevenfold, eightfold and 21%. Four more cases have no calculated rate. Nearly all the rates are of silanes and germanes, and none is of Mo, W, Ru, Rh or Ir, nor of an exchange between centres, a silylation, an addition to an oxo or a transfer of O.", "In 47 random cases with a rate, most of them small, a separate search from other random starts gave one over ten times higher in 1 (2%), by 300,000 times, and over ten times lower in 2.", "DFT refines only the potential's lowest saddle for a stage, unless that fails. "], "molecules": {"BH(CH3)2": {"spin": "singlet", "reacting_bonds": ["B–C 1.57 Å, order 1.17"], "charges_e": ["B +0.19"], "dipole_D": 0.48, "symmetry_number": 2}, "BH3": {"spin": "singlet", "reacting_bonds": ["B–H 1.20 Å, order 0.98"], "charges_e": ["B +0.18"], "dipole_D": 0.0, "symmetry_number": 6}, "BH2CH3": {"spin": "singlet", "reacting_bonds": ["B–H 1.20 Å, order 0.98", "B–C 1.56 Å, order 1.16"], "charges_e": ["B +0.18"], "dipole_D": 0.71, "symmetry_number": 1}}, "reaction_enthalpy_at_298_K_kJ_mol": {"ωB97M-V": -0.6, "PW6B95-D3(BJ)": -1.9, "PBE0-D3(BJ)": -1.5, "r²SCAN-D4": -1.5, "CCSD(T)": 0.8, "range": "2.7 kJ/mol, of values near zero", "signs": "too near zero to tell"}, "of_which_zero_point_kJ_mol": 1.9, "reaction_entropy_at_298_K_J_mol_K": 17.7, "ωB97M-V_reaction_free_energy_at_1_bar_kJ_mol": {"100 °C": -7.5, "200 °C": -9.5, "300 °C": -11.7, "400 °C": -13.8}, "paths": [{"whole_spin": "singlet", "tries": 64, "path": "The lowest found. A lower one may exist.", "stages": [{"no_barrier": "On the potential the free reactants can fall together into the products' complex with no barrier. ωB97X-D3(BJ) single points at 22 places on that approach, from +2 to -105 kJ/mol over those molecules in their lowest spins, show none over 4 kJ/mol, though one between two of them wouldn't show, and that functional and basis tend to bind more than ωB97M-V does."}], "lowest_complexes_found": [{"what": "the reactants' complex", "enthalpy_over_the_free_reactants_at_298_K_kJ_mol": {"ωB97M-V": -136.4, "PW6B95-D3(BJ)": -148.8, "PBE0-D3(BJ)": -158.8, "r²SCAN-D4": -153.5, "range": "22.4 kJ/mol, 15% of their mean size", "signs": "agree"}, "entropy_at_298_K_J_mol_K": -168.5, "parting": ["B–C 1.58 Å, order 1.24", "B–H 1.29 Å, order 0.52"], "forming": ["B–H 1.36 Å, order 0.42", "B–C 2.91 Å, order 0.00"], "other_bonds_between_the_two": ["B–B 1.78 Å, order 0.34", "H–B 1.29 Å, order 0.52"], "charge_on_the_first_reactants_atoms_e": 0.06}, {"what": "the products' complex", "enthalpy_over_the_free_reactants_at_298_K_kJ_mol": {"ωB97M-V": -131.8, "PW6B95-D3(BJ)": -145.6, "PBE0-D3(BJ)": -155.1, "r²SCAN-D4": -149.0, "range": "23.3 kJ/mol, 16% of their mean size", "signs": "agree"}, "entropy_at_298_K_J_mol_K": -168.2, "parting": ["B–C 2.95 Å, order 0.00", "B–H 1.32 Å, order 0.47"], "forming": ["B–H 1.32 Å, order 0.47", "B–C 1.58 Å, order 1.20"], "other_bonds_between_the_two": ["B–B 1.78 Å, order 0.35", "B–H 1.32 Å, order 0.47"], "charge_on_the_first_reactants_atoms_e": -0.08}]}], "rates": {"no_saddle": "The methods enter only by the reaction's free energy, so their agreement says nothing of the rate's error.", "°C": [100, 200, 300, 400], "log10_rate_constant_cm3_per_molecule_and_s": {"ωB97M-V": [-9.2, -9.2, -9.2, -9.1], "PW6B95-D3(BJ)": [-9.2, -9.2, -9.1, -9.1], "PBE0-D3(BJ)": [-9.2, -9.2, -9.1, -9.1], "r²SCAN-D4": [-9.2, -9.2, -9.1, -9.1], "CCSD(T)": [-9.3, -9.2, -9.2, -9.1], "range": [0.1, 0.0, 0.1, 0.0]}, "ωB97M-V_log10_chance_per_collision": [-0.1, -0.1, -0.1, -0.1], "ωB97M-V_limited_at_300_°C_by": "the reactants' meeting, so this is only a ceiling, and the need to line up can make the real rate far lower"}, "doubts": ["Some of these results are doubtful; see the notes after them."], "notes_on_the_results": {"doubts": ["At 100 °C and 1 bar a complex's free energy in ωB97M-V is 66 kJ/mol under both the free reactants' and the products'. So once collisions have cooled it the pair can be held there, and the products may come far more slowly than this rate, which counts only free reactants."]}, "run_times": ["search over shapes, conformers and spins, with the learned potential OrbMol-v2, 3 runs (4 to 10 atoms): 12 to 22 s each on 4 vCPUs (AMD EPYC, Intel Xeon).", "ωB97X-D3(BJ) relaxations and vibrations, and single points in four functionals, in PySCF, 3 runs (4 to 10 atoms): 14 to 113 s each on 4 vCPUs (AMD EPYC, Intel Xeon).", "search for a reaction's path, with the learned potential OrbMol-v2 (14 atoms): 289 s on 16 vCPUs (AMD EPYC).", "ωB97X-D3(BJ) single points along a path, in PySCF (14 atoms): 200 s on 4 vCPUs (AMD EPYC).", "ωB97X-D3(BJ) relaxation of a complex, its vibrations, and single points in four functionals, in PySCF, 2 runs (14 atoms): 557 to 558 s each on 4 vCPUs (AMD EPYC).", "CCSD(T) in a triple-zeta basis, and MP2 in that and a quadruple-zeta one, in PySCF, 3 runs (4 to 10 atoms): 5 to 131 s each on 4 vCPUs (AMD EPYC)."]}